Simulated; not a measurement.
{"material": "amorphous Ge₂₈Si₁₀Ga₅Te₂₉.₁S₂₇.₉", "family": "chalcogenide glasses", "design": {"Ge": 28, "As": 0, "Sb": 0, "Si": 10, "Ga": 5, "chalcogens": {"Te": 51, "S": 49}}, "nominal_atomic_percent": {"Ge": 28, "Si": 10, "Ga": 5, "Te": 29.07, "S": 27.93}, "method": "One small cell of this glass, which a learned potential quenched from the melt. r²SCAN-D3 in the DFT code relaxed the atoms without spin, in a cell whose volume the potential had set, and HSE06 was run on the result. A gap lies between a cell's highest filled and lowest empty levels at Γ. The gap without tail states leaves about four orbitals per hundred atoms out of each band. The formation energy is from the elements' crystals, with no correction. The quench is many orders of magnitude faster than any real melt's, and the glass has no hydrogen or pores, so a deposited film may be denser or lighter. This composition may crystallise or unmix when it is really melted. In tests r²SCAN-D3 lowered the potential's resting cells by 20 to 75 meV/atom, so the potential's structures are approximate.", "check_against_measurements": "None of these values has been checked against measurements.", "atoms_in_the_cell": {"Ga": 4, "Ge": 23, "S": 23, "Si": 8, "Te": 24}, "shows_crystalline_order": false, "formation_energy_ev_per_atom": -0.203, "r2scan_gap_ev": 0.788, "r2scan_gap_without_tail_states_ev": 1.433, "hse06_gap_ev": 1.13, "hse06_gap_without_tail_states_ev": 1.81, "relaxation": {"converged": true, "steps": 18, "energy_change_ev": -3.375, "largest_force_left_ev_per_angstrom": 0.039}, "structure_from_the_learned_potential": {"cubic_cell_side_angstrom": 13.493, "positions_angstrom": {"Ga": [[2.554, 10.623, 6.83], [7.834, 12.243, 8.678], [5.084, 0.644, 10.738], [10.103, 4.739, 13.192]], "Ge": [[7.016, 5.701, 3.359], [13.121, 2.755, 0.544], [1.409, 4.187, 3.418], [5.282, 4.172, 9.01], [11.409, 5.182, 3.801], [6.817, 3.898, 11.03], [0.625, 6.644, 6.471], [12.726, 6.177, 10.668], [1.503, 9.578, 10.411], [4.507, 10.88, 12.725], [12.727, 0.201, 11.32], [5.057, 0.995, 0.91], [2.398, 2.609, 11.726], [3.687, 6.118, 8.566], [1.264, 0.063, 6.044], [2.686, 6.486, 12.025], [8.952, 7.096, 9.893], [3.297, 7.394, 0.925], [10.207, 8.482, 6.142], [6.523, 6.107, 5.827], [0.79, 11.78, 11.958], [12.414, 6.601, 1.887], [0.334, 10.827, 0.782]], "S": [[12.675, 9.56, 4.23], [6.733, 1.78, 11.778], [13.299, 12.492, 2.291], [12.415, 5.095, 0.07], [10.578, 0.411, 12.064], [8.683, 0.862, 8.951], [2.057, 11.525, 4.706], [9.188, 6.571, 0.645], [5.258, 4.23, 2.971], [12.583, 12.732, 5.72], [9.451, 11.284, 10.005], [7.971, 11.542, 6.521], [9.494, 8.284, 3.86], [4.992, 13.405, 6.145], [4.775, 10.038, 6.89], [0.01, 2.392, 11.592], [6.064, 5.037, 12.868], [0.708, 7.754, 11.827], [6.122, 10.713, 3.884], [12.072, 0.04, 9.171], [12.826, 3.396, 3.777], [3.95, 0.113, 2.821], [7.369, 0.603, 3.703]], "Si": [[7.238, 6.764, 13.295], [5.327, 0.809, 4.236], [10.849, 9.677, 3.051], [7.4, 12.102, 2.898], [5.017, 3.065, 4.724], [5.951, 11.501, 5.89], [10.153, 13.289, 10.055], [13.434, 11.563, 4.206]], "Te": [[5.913, 7.769, 1.731], [3.955, 8.212, 10.275], [7.831, 7.759, 7.462], [0.573, 9.125, 7.758], [6.702, 12.246, 0.464], [9.172, 3.783, 3.461], [9.443, 4.467, 10.602], [11.282, 8.239, 9.74], [7.516, 8.553, 11.561], [11.385, 5.959, 6.37], [2.249, 3.391, 1.047], [5.554, 11.788, 9.785], [2.643, 3.216, 5.566], [11.677, 9.043, 0.719], [1.174, 5.201, 8.739], [3.999, 6.776, 6.043], [9.94, 12.022, 2.844], [3.068, 13.36, 12.553], [1.45, 6.799, 2.944], [2.008, 12.556, 8.482], [3.71, 2.067, 9.007], [6.689, 3.557, 6.693], [2.868, 10.001, 1.372], [9.496, 2.55, 0.975]]}}, "structure_relaxed_by_dft": {"cubic_cell_side_angstrom": 13.493, "positions_angstrom": {"Ga": [[2.596, 10.579, 6.881], [7.873, 12.204, 8.925], [4.964, 0.532, 10.738], [9.983, 4.576, 13.365]], "Ge": [[7.21, 5.703, 3.226], [13.272, 2.946, 0.631], [1.627, 4.217, 3.377], [5.16, 3.965, 8.992], [11.716, 5.242, 3.755], [6.843, 3.828, 10.943], [0.79, 6.611, 6.41], [12.543, 6.049, 10.555], [1.647, 9.303, 10.317], [5.553, 10.312, 12.701], [12.745, 0.514, 11.339], [4.894, 0.971, 1.129], [2.464, 2.686, 11.736], [3.735, 5.977, 8.42], [1.432, 13.397, 5.891], [2.369, 6.192, 11.811], [8.606, 6.822, 9.82], [2.862, 7.38, 0.665], [10.358, 8.588, 5.879], [6.603, 6.123, 5.716], [0.819, 12.03, 11.816], [12.341, 6.889, 1.849], [0.079, 11.173, 0.594]], "S": [[12.655, 9.514, 3.911], [6.368, 1.87, 11.913], [13.478, 12.597, 2.378], [12.299, 5.15, 0.141], [10.625, 0.563, 12.159], [8.507, 0.907, 9.088], [2.16, 11.175, 4.656], [8.976, 6.451, 0.671], [5.489, 4.059, 3.105], [12.721, 12.512, 5.748], [9.684, 11.433, 10.047], [7.921, 11.454, 6.78], [9.629, 8.238, 3.605], [4.94, 13.278, 6.271], [4.768, 9.953, 7.024], [0.15, 2.673, 11.604], [5.961, 5.198, 12.567], [0.472, 7.646, 11.616], [6.072, 10.751, 3.98], [12.02, 0.502, 9.206], [13.046, 3.37, 3.642], [3.788, 0.14, 2.981], [7.237, 0.643, 3.682]], "Si": [[7.095, 6.883, 13.243], [5.232, 0.742, 4.395], [10.782, 9.863, 2.853], [7.426, 12.091, 3.021], [5.007, 3.005, 4.87], [5.96, 11.392, 6.051], [10.137, 0.011, 10.107], [0.062, 11.439, 4.17]], "Te": [[5.433, 7.791, 1.524], [4.061, 7.822, 10.279], [7.996, 7.733, 7.149], [0.625, 9.039, 7.713], [6.912, 12.365, 0.54], [9.416, 3.84, 3.75], [9.52, 4.114, 10.779], [10.992, 7.974, 9.667], [7.765, 8.913, 11.912], [11.556, 6.069, 6.316], [2.477, 3.689, 0.953], [5.585, 11.603, 10.147], [2.6, 3.186, 5.564], [11.293, 9.839, 0.352], [1.239, 5.126, 8.662], [4.066, 6.755, 5.965], [9.878, 12.095, 3.56], [2.963, 0.104, 12.645], [1.507, 6.868, 3.028], [1.909, 12.547, 8.475], [3.505, 1.86, 8.98], [6.666, 3.632, 6.815], [2.465, 10.003, 0.828], [9.585, 2.475, 1.348]]}}, "run_times": ["a learned potential's quench at 0.5 K/ps in LAMMPS, 4 melts to a run, 4 runs (399 to 401 atoms): 7,504 to 7,634 s each on 4 vCPUs (AMD EPYC).", "a learned potential's quench of 6 small cells in LAMMPS (79 atoms): 294 s on 4 vCPUs (AMD EPYC).", "r²SCAN-D3 relaxation, 6 runs (79 to 82 atoms): 96 to 404 s each on 16 vCPUs (AMD EPYC, Intel Xeon).", "r²SCAN-D3 single point, 6 runs (79 to 82 atoms): 10 to 14 s each on 16 vCPUs (AMD EPYC).", "HSE06 single point, 6 runs (79 to 82 atoms): 30 to 36 s each on 16 vCPUs (AMD EPYC)."]}